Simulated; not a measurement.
{"material": "I-42d AgAlS₂(101) on F-43m TaRuSb(110)", "family": "junctions of semiconductors and insulators", "design": {"substrate": "TaRuSb", "film": "AgAlS2", "fit": 1}, "method": "One abrupt interface between two stoichiometric slabs in vacuum, at 0 K, with the film strained to the substrate. Indices are on the axes of each space group's standard setting. Each crystal was relaxed beforehand in r²SCAN+rVV10 in VASP. The learned potential PET-MAD ranked its faces and endings, and with D3 chose the arrangement, and but for magnetic metals and some other magnets set the film's thinning and inner displacements and each slab's far face, which DFT holds as they are. r²SCAN+rVV10 in our DFT code (PAW, 480 eV, dipole correction) relaxed up to 6 Å on each side of the interface, and the same atoms of each slab alone, for up to three pairs of endings. The values are those of the pair with the highest work of separation less the cost of its two cuts, which is the potential's less what the bare slabs gain in DFT. Band edges are those of the unstrained bulk crystals in HSE06, plus any spin–orbit shift from r²SCAN in VASP, lined up by the atoms' potentials in each slab's middle, and followed to the interface along any field there.", "check_against_measurements": {"summary": "The valence offsets were compared with published measurements on 103 pairs, whatever face was measured, and the conduction offsets on 40, many of them derived from measured gaps. They were 0.91 and 0.93 eV off (root mean square). Half of the valence offsets were within 0.38 eV, but 19 missed by over 1 eV, and the worst by 3.9 eV. Sorted afterwards, those with a face that is said to be made neutral by a partly filled plane, or with a warning of a field, did no better than predicting no change, and those with a gap of over 6 eV were about 1.2 eV off. The work and the dipole are unchecked. About a fifth of the library was added after this comparison: most of its magnets, ordered alloys and semimetals, every crystal of over 24 atoms, and those with Pr, Nd or a noble gas.", "properties": {"valence offset": {"bar": "missed, with a mean error in a change of 0.92 eV, against a bar of 0.35 and 1.76 for predicting no change", "least_change_taken_as_resolved": "0.95 eV"}, "conduction offset": {"bar": "missed, with a mean error in a change of 0.70 eV, against a bar of 0.35 and 1.42 for predicting no change", "least_change_taken_as_resolved": "0.95 eV"}}}, "known_limit": "Our DFT code often warns that a k-mesh, which is shifted off Γ, lacks the crystal's symmetry. For 107 bulk crystals with that warning, the HSE06 gaps were within 0.1 eV of VASP's. Its effect on the slabs is untested.", "warnings": ["Nothing tests how far the two crystals would react in time, or whether this interface could be grown. Other faces, endings or oxygen contents can give very different values."], "caution": "Some of these results are doubtful; see the notes after them.", "substrate": {"formula": "TaRuSb", "space_group": "F-43m", "lattice_lengths_A": [6.141, 6.141, 6.141], "face": "(110)", "cells_in_the_ending": 1, "outer_planes_before_relaxing": "TaRuSb, TaRuSb at 2.2 Å", "on_the_relaxed_bare_face": "each element's outermost atom lies at a depth of 0.0 Å for Sb, 0.4 Å for Ru and 0.4 Å for Ta", "hse06_gap_eV": 1.25, "r2scan_rvv10_gap_without_spin_orbit_coupling_eV": 0.86, "spin_orbit_coupling_included": true, "bare_ionisation_energy_eV": 4.76, "bare_electron_affinity_eV": 3.52}, "film": {"formula": "AgAlS2", "space_group": "I-42d", "lattice_lengths_A": [5.707, 5.707, 10.278], "face": "(101)", "cells_in_the_ending": 1, "outer_planes_before_relaxing": "Ag, S at 0.6 Å, Ag at 1.2 Å, S at 2.1 Å", "on_the_relaxed_bare_face": "each element's outermost atom lies at a depth of 0.0 Å for S, 0.4 Å for Ag and 2.0 Å for Al", "note": "The lattice lengths are the unstrained crystal's, and the bare levels the strained film's.", "hse06_gap_eV": 3.19, "r2scan_rvv10_gap_without_spin_orbit_coupling_eV": 2.51, "spin_orbit_coupling_included": true, "bare_ionisation_energy_eV": 6.71, "bare_electron_affinity_eV": 3.52}, "fit": "3 cells of AgAlS₂(101) on 4 of TaRuSb(110), with [13-1] along [1-1-1], in 106.6 Å² and 228 atoms; the film is strained by +4.5% and +1.4% in the plane and −2.9% along its normal", "values": {"valence_offset_eV": -1.62, "conduction_offset_eV": 0.33, "work_of_separation_J_per_m2": 1.72, "shortest_distance_across_A": 2.45, "interface_dipole_eV": 0.33, "alignment": "straddling (type I), with the lower conduction edge in TaRuSb and the higher valence edge in TaRuSb"}, "standard_errors": {}, "definitions": {"valence_offset_eV": "The film's valence edge less the substrate's.", "conduction_offset_eV": "The film's conduction edge less the substrate's.", "work_of_separation_J_per_m2": "The energy to part the interface into two relaxed slabs, with the film still strained.", "shortest_distance_across_A": "The shortest distance between an atom of the substrate and one of the film.", "interface_dipole_eV": "How far joining raises the film's levels against the substrate's, from where a common vacuum level puts them."}, "search": ["the learned potential PET-MAD, with D3's dispersion, relaxed 32 placings of 2 pairs of endings, and has a work of separation of 1.79 J/m² for this one", "TaRuSb ends, before relaxing and in one cell of its face, in TaRuSb, TaRuSb at 2.2 Å", "AgAlS₂ ends, before relaxing and in one cell of its face, in Ag, S at 0.6 Å, Ag at 1.2 Å, S at 2.1 Å"], "other_endings": ["in the same DFT with AgAlS₂ ending in S, Al at 0.4 Å, S at 1.0 Å, Al at 1.7 Å, which ranks 0.31 J/m² behind: valence offset −1.45 eV, conduction offset +0.49 eV, dipole +0.83 eV and work of separation 1.41 J/m², with a bare ionisation energy of 7.05 eV for AgAlS₂ and Al–Ru nearest across (its joined cell's furthest atom, of Al, moved 1.71 Å; less sure, for states deep in a bare slab's gap, a rearranged joined cell and the start of a reaction or of mixing)"], "bonding": "shortest distance across 2.45 Å (S–Ta, the film's atom first); contacts within 1.17 times their covalent radii and 0.7 Å of both atoms' shortest: S–Ta 3.8 per nm² at 2.45–2.68 Å, S–Ru 2.8 per nm² at 2.46–2.87 Å, Ag–Sb 6.6 per nm² at 2.66–3.17 Å, Ag–Ru 4.7 per nm² at 2.71–2.92 Å, Ag–Ta 3.8 per nm² at 2.73–3.22 Å", "structure": {"cell_A": [[8.684, 6.141, 0.0], [-8.684, 6.141, 0.0], [0.0, 0.0, 56.0]], "symbols": "Ta Ru Sb Ta Ru Sb Ta Ru Sb Ta Ru Sb Ta Ru Sb Ta Ru Sb Ta Ru Sb Ta Ru Sb Ta Ru Sb Ta Ru Sb Ta Ru Sb Ta Ru Sb Ta Ru Sb Ta Ru Sb Ta Ru Sb Ta Ru Sb Ta Ru Sb Ta Ru Sb Ta Ru Sb Ta Ru Sb Ta Ru Sb Ta Ru Sb Ta Ru Sb Ta Ru Sb Ta Ru Sb Ta Ru Sb Ta Ru Sb Ta Ru Sb Ta Ru Sb Ta Ru Sb Ta Ru Sb Ta Ru Sb Ta Ru Sb Ta Ru Sb Ta Ru Sb Ta Ru Sb Ta Ru Sb Ta Ru Sb Ta Ru Sb Ta Ru Sb Ta Ru Sb Ta Ru Sb Ta Ru Sb Ta Ru Sb S Al S Al S Ag S Ag S Al S Al S Ag S Ag S Al S Al S Ag S Ag S Al S Al S Ag S Ag S Al S Al S Ag S Ag S Al S Al S Ag S Ag S Al S Al S Ag S Ag S Al S Al S Ag S Ag S Al S Al S Ag S Ag S Al S Al S Ag S Ag S Al S Al S Ag S Ag S Al S Al S Ag S Ag", "substrate_atoms": 132, "positions_from_the_learned_potential_A": [[-4.34, 6.14, 7.38], [6.52, 4.65, 7.38], [-4.34, 9.11, 7.07], [-2.17, 9.23, 9.35], [-4.34, 7.64, 9.42], [-2.17, 6.16, 9.48], [-4.34, 6.13, 11.61], [6.51, 4.61, 11.6], [-4.34, 9.21, 11.57], [-2.17, 9.21, 13.75], [-4.34, 7.68, 13.75], [-2.17, 6.14, 13.75], [-4.34, 6.14, 15.92], [6.51, 4.61, 15.92], [4.34, 3.07, 15.92], [-2.17, 9.21, 18.09], [-4.34, 7.68, 18.09], [-2.17, 6.14, 18.09], [-4.34, 6.14, 20.26], [-2.17, 10.75, 20.26], [-4.34, 9.21, 20.26], [-2.17, 9.21, 22.44], [-4.34, 7.68, 22.44], [-2.17, 6.14, 22.44], [-4.34, 6.14, 24.59], [6.51, 4.61, 24.6], [4.34, 3.07, 24.61], [-2.18, 9.22, 26.79], [-4.37, 7.68, 26.78], [-2.19, 6.17, 26.72], [-4.43, 6.09, 28.82], [6.57, 4.66, 28.91], [-4.26, 9.09, 29.15], [0.0, 12.28, 7.38], [2.18, 4.65, 7.38], [0.0, 2.97, 7.07], [2.17, 3.09, 9.35], [-0.0, 1.5, 9.42], [-6.51, 6.16, 9.48], [0.0, 12.27, 11.61], [2.17, 4.61, 11.6], [0.0, 3.07, 11.57], [2.17, 3.07, 13.75], [-0.0, 1.54, 13.75], [-6.51, 6.14, 13.75], [0.0, 12.28, 15.92], [2.17, 4.61, 15.92], [0.0, 3.07, 15.92], [2.17, 3.07, 18.09], [0.0, 1.54, 18.09], [-6.51, 6.14, 18.09], [0.0, 0.0, 20.26], [2.17, 4.61, 20.26], [0.0, 3.07, 20.26], [2.17, 3.07, 22.44], [0.0, 1.54, 22.44], [-6.51, 6.14, 22.44], [-0.0, 12.28, 24.58], [2.17, 4.6, 24.6], [0.01, 3.06, 24.62], [2.21, 3.1, 26.83], [0.02, 1.48, 26.76], [-6.52, 6.13, 26.69], [-8.58, 6.08, 28.88], [2.18, 4.65, 28.86], [-0.03, 3.06, 28.89], [0.0, 6.14, 7.38], [-6.51, 4.65, 7.38], [0.0, 9.11, 7.07], [2.17, 9.23, 9.35], [-0.0, 7.64, 9.42], [2.17, 6.16, 9.48], [0.0, 6.13, 11.61], [-6.51, 4.61, 11.6], [0.0, 9.21, 11.57], [2.17, 9.21, 13.75], [-0.0, 7.68, 13.75], [2.17, 6.14, 13.75], [0.0, 6.14, 15.92], [-6.51, 4.61, 15.92], [0.0, 9.21, 15.92], [2.17, 9.21, 18.09], [0.0, 7.68, 18.09], [2.17, 6.14, 18.09], [0.0, 6.14, 20.26], [2.17, 10.75, 20.26], [-0.0, 9.21, 20.26], [2.17, 9.21, 22.44], [0.0, 7.68, 22.44], [2.17, 6.14, 22.44], [-0.0, 6.13, 24.59], [2.17, 10.74, 24.57], [-0.01, 9.22, 24.59], [2.15, 9.17, 26.72], [-0.03, 7.66, 26.7], [2.14, 6.16, 26.74], [-0.05, 6.09, 28.9], [2.14, 10.64, 28.75], [-0.05, 9.08, 28.93], [4.34, 6.14, 7.38], [-2.17, 4.65, 7.38], [4.34, 9.11, 7.07], [-2.17, 3.09, 9.35], [4.34, 7.64, 9.42], [6.51, 6.16, 9.48], [4.34, 6.13, 11.61], [-2.17, 4.61, 11.6], [4.34, 9.21, 11.57], [-2.17, 3.07, 13.75], [4.34, 7.68, 13.75], [6.51, 6.14, 13.75], [4.34, 6.14, 15.92], [-2.17, 4.61, 15.92], [-4.34, 3.07, 15.92], [-2.17, 3.07, 18.09], [4.34, 7.68, 18.09], [6.51, 6.14, 18.09], [4.34, 6.14, 20.26], [-2.17, 4.61, 20.26], [4.34, 9.21, 20.26], [-2.17, 3.07, 22.44], [4.34, 7.68, 22.44], [6.51, 6.14, 22.44], [4.34, 6.13, 24.6], [-2.17, 4.59, 24.58], [4.34, 9.21, 24.6], [-2.17, 3.07, 26.76], [4.37, 7.62, 26.73], [6.54, 6.13, 26.76], [4.35, 6.09, 28.83], [-2.2, 4.69, 28.84], [4.37, 9.12, 28.95], [3.74, 4.88, 48.93], [4.79, 6.48, 47.9], [4.0, 8.53, 48.14], [-3.5, 4.18, 47.42], [6.71, 6.0, 46.88], [2.33, 8.08, 46.27], [0.58, 9.82, 45.53], [5.1, 5.57, 44.93], [3.73, 7.58, 44.14], [-3.54, 3.18, 43.71], [6.91, 5.07, 43.12], [2.25, 6.96, 42.53], [0.83, 8.7, 42.1], [5.08, 4.61, 41.36], [3.49, 6.52, 40.7], [5.09, 8.43, 40.04], [-2.06, 10.48, 39.29], [2.25, 6.07, 38.86], [1.12, 7.96, 38.28], [2.25, 9.86, 37.69], [3.73, 5.45, 37.26], [5.08, 7.51, 36.51], [3.49, 9.41, 35.85], [2.29, 5.07, 35.18], [6.62, 7.09, 34.44], [2.26, 8.9, 34.04], [4.04, 4.52, 33.4], [5.07, 6.5, 32.88], [3.82, 8.36, 32.52], [-0.73, 10.29, 31.4], [5.91, 6.18, 30.77], [2.17, 8.24, 30.49], [0.85, 11.03, 48.93], [-6.78, 6.48, 47.9], [1.11, 2.39, 48.14], [2.29, 4.18, 47.42], [-4.87, 6.0, 46.88], [-0.57, 1.94, 46.27], [-2.32, 3.68, 45.53], [-6.48, 5.57, 44.93], [0.83, 1.44, 44.14], [2.25, 3.18, 43.71], [-4.67, 5.07, 43.12], [-0.64, 0.82, 42.53], [-2.06, 2.56, 42.1], [-6.5, 4.61, 41.36], [-8.09, 6.52, 40.7], [2.19, 2.29, 40.04], [-4.96, 4.34, 39.29], [8.04, 6.07, 38.86], [-1.77, 1.82, 38.28], [-0.64, 3.72, 37.69], [0.83, 11.59, 37.26], [-6.5, 7.51, 36.51], [0.59, 3.27, 35.85], [-0.62, 11.23, 35.17], [-4.97, 7.06, 34.27], [-0.67, 2.74, 34.1], [1.03, 10.71, 33.27], [-6.56, 6.5, 32.7], [0.87, 2.23, 32.56], [-2.97, 3.9, 31.34], [-6.37, 6.29, 30.4], [-0.99, 1.69, 30.99], [-2.04, 4.88, 48.93], [-1.0, 6.48, 47.9], [-1.79, 8.53, 48.14], [-0.6, 10.32, 47.42], [0.92, 6.0, 46.88], [-3.46, 8.08, 46.27], [3.47, 3.68, 45.53], [-0.69, 5.57, 44.93], [-2.06, 7.58, 44.14], [-0.64, 9.32, 43.71], [1.12, 5.07, 43.12], [-3.54, 6.96, 42.53], [-4.96, 8.7, 42.1], [-0.71, 4.61, 41.36], [-2.3, 6.52, 40.7], [-0.7, 8.43, 40.04], [0.83, 4.34, 39.29], [-3.54, 6.07, 38.86], [-4.67, 7.96, 38.28], [5.15, 3.72, 37.69], [-2.06, 5.45, 37.26], [-0.71, 7.51, 36.51], [-2.3, 9.41, 35.85], [-3.57, 5.15, 35.2], [0.93, 7.13, 34.56], [-3.48, 8.79, 34.02], [-1.73, 4.64, 33.44], [-0.41, 6.45, 32.88], [-1.85, 8.21, 32.53], [2.68, 3.81, 31.38], [1.01, 6.02, 31.12], [-2.47, 6.83, 30.57]], "relaxed_positions_A": [[-4.34, 6.14, 7.38], [6.52, 4.65, 7.38], [-4.34, 9.11, 7.07], [-2.17, 9.23, 9.35], [-4.34, 7.64, 9.42], [-2.17, 6.16, 9.48], [-4.34, 6.13, 11.61], [6.51, 4.61, 11.6], [-4.34, 9.21, 11.57], [-2.17, 9.21, 13.75], [-4.34, 7.68, 13.75], [-2.17, 6.14, 13.75], [-4.34, 6.14, 15.92], [6.51, 4.61, 15.92], [4.34, 3.07, 15.92], [-2.17, 9.21, 18.09], [-4.34, 7.68, 18.09], [-2.17, 6.14, 18.09], [-4.34, 6.14, 20.26], [-2.17, 10.75, 20.26], [-4.34, 9.21, 20.26], [-2.17, 9.21, 22.44], [-4.34, 7.68, 22.44], [-2.17, 6.14, 22.44], [-4.34, 6.14, 24.6], [6.51, 4.6, 24.61], [4.34, 3.07, 24.62], [-2.19, 9.25, 26.83], [-4.37, 7.68, 26.81], [-2.19, 6.18, 26.73], [-4.42, 6.12, 28.86], [6.57, 4.69, 28.93], [-4.28, 9.12, 29.16], [0.0, 12.28, 7.38], [2.18, 4.65, 7.38], [0.0, 2.97, 7.07], [2.17, 3.09, 9.35], [-0.0, 1.5, 9.42], [-6.51, 6.16, 9.48], [0.0, 12.27, 11.61], [2.17, 4.61, 11.6], [0.0, 3.07, 11.57], [2.17, 3.07, 13.75], [0.0, 1.54, 13.75], [-6.51, 6.14, 13.75], [0.0, 12.28, 15.92], [2.17, 4.61, 15.92], [0.0, 3.07, 15.92], [2.17, 3.07, 18.09], [0.0, 1.54, 18.09], [-6.51, 6.14, 18.09], [0.0, 0.0, 20.26], [2.17, 4.61, 20.26], [0.0, 3.07, 20.26], [2.17, 3.07, 22.44], [0.0, 1.54, 22.44], [-6.51, 6.14, 22.44], [-0.0, 12.27, 24.59], [2.17, 4.6, 24.61], [0.01, 3.06, 24.62], [2.2, 3.11, 26.86], [0.02, 1.49, 26.79], [-6.52, 6.12, 26.71], [-8.6, 6.14, 28.92], [2.17, 4.67, 28.87], [-0.01, 3.07, 28.94], [0.0, 6.14, 7.38], [-6.51, 4.65, 7.38], [0.0, 9.11, 7.07], [2.17, 9.23, 9.35], [-0.0, 7.64, 9.42], [2.17, 6.16, 9.48], [0.0, 6.13, 11.61], [-6.51, 4.61, 11.6], [0.0, 9.21, 11.57], [2.17, 9.21, 13.75], [0.0, 7.68, 13.75], [2.17, 6.14, 13.75], [0.0, 6.14, 15.92], [-6.51, 4.61, 15.92], [0.0, 9.21, 15.92], [2.17, 9.21, 18.09], [0.0, 7.68, 18.09], [2.17, 6.14, 18.09], [0.0, 6.14, 20.26], [2.17, 10.75, 20.26], [0.0, 9.21, 20.26], [2.17, 9.21, 22.44], [0.0, 7.68, 22.44], [2.17, 6.14, 22.44], [-0.0, 6.14, 24.6], [2.17, 10.74, 24.58], [-0.01, 9.21, 24.6], [2.16, 9.17, 26.75], [-0.03, 7.67, 26.74], [2.15, 6.17, 26.74], [-0.05, 6.08, 28.92], [2.16, 10.61, 28.78], [-0.05, 9.16, 28.94], [4.34, 6.14, 7.38], [-2.17, 4.65, 7.38], [4.34, 9.11, 7.07], [-2.17, 3.09, 9.35], [4.34, 7.64, 9.42], [6.51, 6.16, 9.48], [4.34, 6.13, 11.61], [-2.17, 4.61, 11.6], [4.34, 9.21, 11.57], [-2.17, 3.07, 13.75], [4.34, 7.68, 13.75], [6.51, 6.14, 13.75], [4.34, 6.14, 15.92], [-2.17, 4.61, 15.92], [-4.34, 3.07, 15.92], [-2.17, 3.07, 18.09], [4.34, 7.68, 18.09], [6.51, 6.14, 18.09], [4.34, 6.14, 20.26], [-2.17, 4.61, 20.26], [4.34, 9.21, 20.26], [-2.17, 3.07, 22.44], [4.34, 7.68, 22.44], [6.51, 6.14, 22.44], [4.34, 6.13, 24.6], [-2.17, 4.6, 24.6], [4.35, 9.21, 24.6], [-2.16, 3.07, 26.79], [4.37, 7.63, 26.76], [6.54, 6.14, 26.76], [4.34, 6.12, 28.87], [-2.19, 4.72, 28.88], [4.4, 9.17, 28.95], [3.75, 4.89, 48.97], [4.8, 6.48, 47.94], [4.01, 8.53, 48.18], [-3.49, 4.18, 47.46], [6.72, 6.0, 46.93], [2.34, 8.08, 46.31], [0.59, 9.82, 45.58], [5.1, 5.57, 44.97], [3.74, 7.59, 44.18], [-3.53, 3.18, 43.75], [6.92, 5.07, 43.16], [2.26, 6.97, 42.58], [0.84, 8.7, 42.15], [5.09, 4.62, 41.4], [3.5, 6.52, 40.74], [5.09, 8.43, 40.08], [-2.05, 10.48, 39.34], [2.26, 6.07, 38.91], [1.13, 7.97, 38.32], [2.26, 9.86, 37.74], [3.74, 5.46, 37.3], [5.09, 7.51, 36.56], [3.5, 9.42, 35.9], [2.32, 5.06, 35.19], [6.62, 7.11, 34.48], [2.27, 8.9, 34.07], [4.07, 4.53, 33.41], [5.08, 6.53, 32.9], [3.82, 8.38, 32.55], [-0.72, 10.4, 31.41], [5.9, 6.22, 30.79], [2.19, 8.19, 30.41], [0.86, 11.03, 48.97], [-6.78, 6.48, 47.94], [1.12, 2.39, 48.18], [2.3, 4.18, 47.46], [-4.86, 6.0, 46.93], [-0.56, 1.94, 46.31], [-2.31, 3.68, 45.58], [-6.47, 5.57, 44.97], [0.84, 1.45, 44.18], [2.26, 3.18, 43.75], [-4.66, 5.07, 43.16], [-0.63, 0.83, 42.58], [-2.05, 2.56, 42.15], [-6.49, 4.62, 41.4], [-8.08, 6.52, 40.74], [2.2, 2.29, 40.08], [-4.95, 4.34, 39.34], [8.05, 6.07, 38.91], [-1.77, 1.83, 38.32], [-0.63, 3.72, 37.74], [0.84, 11.6, 37.3], [-6.49, 7.51, 36.56], [0.6, 3.28, 35.9], [-0.62, 11.25, 35.2], [-4.96, 7.09, 34.29], [-0.67, 2.75, 34.14], [1.05, 10.72, 33.34], [-6.56, 6.5, 32.73], [0.87, 2.24, 32.61], [-2.97, 4.0, 31.37], [-6.38, 6.3, 30.44], [-1.03, 1.76, 31.02], [-2.04, 4.89, 48.97], [-0.99, 6.48, 47.94], [-1.78, 8.53, 48.18], [-0.6, 10.32, 47.46], [0.93, 6.0, 46.93], [-3.45, 8.08, 46.31], [3.48, 3.68, 45.58], [-0.69, 5.57, 44.97], [-2.05, 7.59, 44.18], [-0.63, 9.32, 43.75], [1.13, 5.07, 43.16], [-3.53, 6.97, 42.58], [-4.95, 8.7, 42.15], [-0.7, 4.62, 41.4], [-2.29, 6.52, 40.74], [-0.69, 8.43, 40.08], [0.84, 4.34, 39.34], [-3.53, 6.07, 38.91], [-4.66, 7.97, 38.32], [5.15, 3.72, 37.74], [-2.05, 5.46, 37.3], [-0.7, 7.51, 36.56], [-2.29, 9.42, 35.9], [-3.57, 5.16, 35.22], [0.95, 7.12, 34.59], [-3.46, 8.8, 34.04], [-1.71, 4.66, 33.49], [-0.4, 6.46, 32.9], [-1.78, 8.26, 32.59], [2.7, 3.78, 31.39], [1.02, 6.03, 31.12], [-2.46, 6.96, 30.58]], "largest_force_eV_per_A": 0.053}, "notes_on_the_results": {"warnings": ["Alone, the slab of TaRuSb has states deep in its gap, as a face that isn't fully reconstructed does. Its bare levels, the dipole and the work may therefore be far from a real surface's, and so may the line-up where the crystals hardly bond.", "The joined cell has rearranged, moving an atom of Ag in AgAlS₂ by 1.6 Å, and another search could end elsewhere.", "The crystals have begun to react or mix, and the values include that. These atoms have lost at least half of their shortest bonds to their own crystal, and are bonded to the other: 1 S of AgAlS₂ (from Ag to Ru) and 1 Ag of AgAlS₂ (from S to Ta)."]}, "run_times": ["structure search with the learned potential PET-MAD and D3 (228 atoms): 542 s on 16 vCPUs (AMD EPYC).", "r²SCAN+rVV10 potentials and edges of a bulk crystal in our DFT code, 2 runs (3 to 8 atoms): 5 s each on 16 vCPUs (AMD EPYC).", "HSE06 band edges of a bulk crystal in our DFT code, 2 runs (3 to 8 atoms): 8 to 9 s each on 16 vCPUs (AMD EPYC).", "r²SCAN+rVV10 relaxation of a slab in our DFT code, 5 runs (96 to 228 atoms): 86 to 3,592 s each on 16 vCPUs (Intel Xeon).", "r²SCAN+rVV10 single point of a slab in our DFT code, 5 runs (96 to 228 atoms): 65 to 468 s each on 16 vCPUs (Intel Xeon)."]}